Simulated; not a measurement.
{"property": "segregation of a dopant, solute or vacancy to a planar fault", "host": "TiSi2", "host_structure": "C54", "fault": "stacking fault on (0 0 1), with a shift of 1/4[1 1 0]", "guest": "Al on a site of Si", "series": ["Guests on sites of Si at the stacking fault on (0 0 1), with a shift of 1/4[1 1 0] in C54 TiSi2"], "definition": "A segregation energy is that of the cell with the guest at a site, less that with it at the reference, 11.8 Å from the fault's middle. A negative one means that the fault binds the guest.", "method": "r²SCAN in our DFT code, with plane waves and PAW, in a fixed periodic cell of 108 sites, in which the faults lie 26 Å apart and the guest 8.2 Å from its images. The learned potential PET-MAD, which knows no charge, relaxed 15 starts, with the guest or its neighbours pushed off each site. r²SCAN relaxed every atom, from each ideal site, keeping each start's symmetry. The plane waves faded out smoothly about a cutoff of 360 eV, with Gaussian smearing of 0.2 eV, and energies are taken to zero width. It was relaxed on 3×3×1 k-points, and its energy is on 9×9×2. Our DFT code's search for lower electronic states ran on each final structure, on the coarser mesh, and included magnetic ones. PBEsol and RPBE repeated the main sites as single points on r²SCAN's structures, at 330 and 330 eV. The structures were scaled by 0.996 for PBEsol and 1.011 for RPBE, which brings the pure host to that functional's own volume. As one of a random few per cent, r²SCAN's single points were repeated in VASP 6.6.1, at 520 eV and from our DFT code's moments, on the coarser mesh and with our DFT code's change to the finer one added. There is no spin–orbit coupling, and no vibration or temperature. Neighbours are listed out to 3.07 Å, or to 1.22 times the nearest one's distance if that is more.", "known_errors": "These segregation energies haven't been checked against measurements. Wider or longer cells, or denser k-meshes, moved the energies of ten substitutional solutes in nonmagnetic elemental metals by 0.005 eV (5%) on average, and at most by 0.02. Larger cells weren't tried in compounds. A search with three times the starts and no symmetry changed one of 13 cases drawn at random, none of them an interstitial, by over 0.01 eV. That was Ni in TiN, by 0.06, which can leave its site in several directions. A metal's expansion is an estimate, corrected by the finer mesh's stress and a guessed stiffness, and can differ by 0.05 Å from its relaxed structure's.", "segregation_energy_on_the_site_nearest_the_fault's_middle_eV": {"r2SCAN": -0.005, "PBEsol": -0.013, "RPBE": -0.007, "r2SCAN in VASP": -0.003}, "agreement": "A method is within 0.01 of zero, so the sign is unsure. They span 0.01, or 143% of their mean size.", "lowest_site_near_the_fault": {"height_ang": 5.35, "segregation_energy_eV": {"r2SCAN": -0.026, "PBEsol": -0.028, "RPBE": -0.024, "r2SCAN in VASP": -0.025}}, "sites": [{"height_ang": 1.06, "segregation_energy_eV": {"r2SCAN": -0.005, "PBEsol": -0.013, "RPBE": -0.007, "r2SCAN in VASP": -0.003}, "r2SCAN": {"without_the_guest": {"neighbours_ang": "1 Si at 2.511, 1 Si at 2.549, 1 Ti at 2.569, 1 Ti at 2.574, 1 Si at 2.658, 1 Ti at 2.710, 1 Ti at 2.740, 1 Si at 2.751, 1 Ti at 2.804, 1 Si at 2.846", "bader_charge_e": -0.62}, "neighbours_ang": "2 Si at 2.564, 1 Ti at 2.629, 1 Ti at 2.635, 1 Si at 2.703, 1 Si at 2.711, 1 Si at 2.763, 2 Ti at 2.787, 1 Ti at 2.832", "move_off_the_site_ang": 0.04, "bader_charge_e": 0.98, "segregation_on_the_coarser_mesh_eV": -0.003}}, {"height_ang": 3.21, "segregation_energy_eV": {"r2SCAN": 0.023, "PBEsol": 0.018, "RPBE": 0.021, "r2SCAN in VASP": 0.024}, "r2SCAN": {"without_the_guest": {"neighbours_ang": "1 Si at 2.511, 1 Si at 2.539, 1 Ti at 2.551, 1 Ti at 2.558, 1 Si at 2.679, 1 Ti at 2.720, 1 Si at 2.749, 1 Ti at 2.759, 1 Ti at 2.775, 1 Si at 2.826", "bader_charge_e": -0.63}, "neighbours_ang": "2 Si at 2.556, 1 Ti at 2.610, 1 Ti at 2.621, 1 Si at 2.710, 1 Si at 2.716, 1 Si at 2.748, 1 Ti at 2.792, 1 Ti at 2.797, 1 Ti at 2.812", "move_off_the_site_ang": 0.04, "bader_charge_e": 1.0, "segregation_on_the_coarser_mesh_eV": 0.022}}, {"height_ang": 5.35, "segregation_energy_eV": {"r2SCAN": -0.026, "PBEsol": -0.028, "RPBE": -0.024, "r2SCAN in VASP": -0.025}, "r2SCAN": {"without_the_guest": {"neighbours_ang": "1 Si at 2.518, 1 Si at 2.539, 1 Ti at 2.554, 1 Ti at 2.562, 1 Si at 2.656, 1 Ti at 2.727, 1 Ti at 2.740, 1 Si at 2.786, 1 Ti at 2.786, 1 Si at 2.812", "bader_charge_e": -0.62}, "neighbours_ang": "2 Si at 2.562, 2 Ti at 2.618, 1 Si at 2.698, 1 Si at 2.726, 1 Si at 2.737, 2 Ti at 2.793, 1 Ti at 2.816", "move_off_the_site_ang": 0.05, "bader_charge_e": 0.99, "segregation_on_the_coarser_mesh_eV": -0.026}}, {"height_ang": 9.62, "segregation_energy_eV": {"r2SCAN": -0.001}, "r2SCAN": {"without_the_guest": {"neighbours_ang": "2 Si at 2.521, 2 Ti at 2.546, 1 Si at 2.677, 2 Ti at 2.739, 1 Ti at 2.775, 2 Si at 2.787", "bader_charge_e": -0.62}, "neighbours_ang": "2 Si at 2.552, 2 Ti at 2.607, 1 Si at 2.715, 2 Si at 2.724, 2 Ti at 2.794, 1 Ti at 2.807", "move_off_the_site_ang": 0.04, "bader_charge_e": 1.0, "segregation_on_the_coarser_mesh_eV": -0.001}}, {"height_ang": 11.75, "role": "the reference", "stands_at_eV": 0.0, "r2SCAN": {"without_the_guest": {"neighbours_ang": "2 Si at 2.521, 2 Ti at 2.546, 1 Si at 2.675, 2 Ti at 2.738, 1 Ti at 2.777, 2 Si at 2.789", "bader_charge_e": -0.62}, "neighbours_ang": "2 Si at 2.552, 2 Ti at 2.606, 1 Si at 2.711, 2 Si at 2.726, 2 Ti at 2.793, 1 Ti at 2.808", "move_off_the_site_ang": 0.04, "bader_charge_e": 1.0}}], "relaxation_volume_at_the_reference_from_the_cell's_pressure_r2SCAN_ang3": 3.5, "clean_fault_r2SCAN": {"energy_mJ_per_m2": 186, "expansion_along_the_normal_ang": 0.08, "volume_for_each_site_ang3": 14.01}, "perfect_crystal_r2SCAN": {"space_group": "Fddd (70)", "unstrained_cell_to_which_the_indices_refer": {"a_ang": 8.228, "b_ang": 4.778, "c_ang": 8.523, "alpha": 90.0, "beta": 90.0, "gamma": 90.0}, "bulk_modulus_at_fixed_shape_and_sites_GPa": 151}, "structures_r2SCAN": {"about": "The atoms are those nearest the guest, in Å from it, with z along the fault's normal.", "cell_ang": [[7.115, 4.132, 0.0], [-7.157, 4.132, 0.0], [-1.179, -2.066, 25.653]], "at_a_height_of_1.06_ang": ["Al 0.000 0.000 0.000", "Si -1.173 0.665 2.179", "Si 1.226 0.645 -2.158", "Ti 1.221 -0.718 2.215", "Ti -1.205 -0.724 -2.228", "Si 0.022 2.703 0.008", "Si -2.311 -1.418 -0.004", "Si 2.374 -1.413 0.026", "Ti -2.418 1.385 0.039", "Ti 2.418 1.388 0.032", "Ti 0.018 -2.832 0.033", "Si 1.164 -2.022 -2.124", "Si 1.145 2.025 2.143", "Si -1.200 2.046 -2.125", "Si -1.183 -2.053 2.147", "Si -3.544 0.618 -2.146", "Ti -3.565 -0.716 2.150", "Ti 1.178 3.434 -2.170", "Ti 3.580 -0.725 -2.163", "Si 3.611 0.665 2.168", "Si 1.254 -3.466 2.169", "Ti -0.005 1.357 -4.295", "Si 0.047 -1.406 -4.311", "Si 1.217 0.686 4.317", "Ti -1.182 -0.711 4.329", "Si 3.545 2.093 -2.152", "Si 3.545 -2.079 2.171"], "at_the_reference": ["Al 0.000 0.000 0.000", "Si -0.029 1.374 2.150", "Si 1.181 -0.699 -2.153", "Ti 0.007 -1.405 2.196", "Ti -1.216 0.707 -2.193", "Si 2.343 1.363 0.000", "Si -0.014 -2.725 0.015", "Si -2.375 1.342 -0.015", "Ti 2.418 -1.397 -0.008", "Ti -0.016 2.794 0.002", "Ti -2.428 -1.410 -0.003", "Si -2.326 0.004 2.113", "Si -1.150 -2.020 -2.117", "Si 2.357 0.003 2.114", "Si 1.171 2.048 -2.119", "Ti 3.570 0.697 -2.130", "Si 2.362 -2.776 2.136", "Si -1.239 3.433 -2.140", "Si -3.599 -0.696 -2.143", "Si -2.394 -2.781 2.139", "Ti 1.187 0.685 4.275", "Ti 1.186 0.695 -4.279", "Si -1.205 -0.697 -4.279", "Si -1.209 -0.698 4.282", "Si 0.042 -4.117 2.139", "Si -3.556 2.079 -2.144"]}, "run_times": ["r²SCAN relaxation of the perfect crystal, in our DFT code (6 atoms): 77 s on 8 vCPUs (AMD EPYC).", "a search of a boundary's structures on the learned potential PET-MAD (36 atoms): 45 s on 16 vCPUs (AMD EPYC).", "r²SCAN relaxation of a fault, with single points of it and of the perfect crystal, in our DFT code (36 atoms): 435 s on 16 vCPUs (AMD EPYC).", "a search of a guest's sites and forms on the learned potential PET-MAD (108 atoms): 56 s on 16 vCPUs (AMD EPYC).", "r²SCAN runs of the wide cell without a guest, in our DFT code, 2 runs (108 atoms): 136 to 273 s each on 16 vCPUs (AMD EPYC).", "r²SCAN relaxation and single point of a guest at one site, in our DFT code, 5 runs (108 atoms): 1,245 to 1,846 s each on 16 vCPUs (Intel Xeon).", "PBEsol search for the perfect crystal's volume, in our DFT code (6 atoms): 32 s on 8 vCPUs (AMD EPYC).", "PBEsol single points on r²SCAN's structures, in our DFT code, 4 runs (108 atoms): 177 to 775 s each on 16 vCPUs (AMD EPYC, Intel Xeon, Intel Xeon 6975P-C).", "RPBE search for the perfect crystal's volume, in our DFT code (6 atoms): 28 s on 8 vCPUs (AMD EPYC).", "RPBE single points on r²SCAN's structures, in our DFT code, 4 runs (108 atoms): 214 to 809 s each on 16 vCPUs (AMD EPYC, Intel Xeon)."]}